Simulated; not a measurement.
{"film": "amorphous In–Ga–Zn oxide (In:Ga:Zn = 1:1:4)", "defect": "one H in an oxygen vacancy", "series": "Single H atoms in oxygen vacancies in amorphous In–Ga–Zn oxide (In:Ga:Zn = 1:1:4), from site to site", "method": "Plane-wave PAW DFT in our DFT code, at the one k-point (¼, ¼, ¼) and at the film's own fixed lattice. r²SCAN found the structures, with the middle of a smooth cutoff at 330 eV in the searches and then at 540 eV. HSE06, DD-PBE0 and HISS are single points at those structures, at 510 eV. DD-PBE0 has 1/ε∞ = 0.272 of exact exchange, by the film's calculated ε∞, and HISS is a double range-separated hybrid. An even number of electrons was relaxed without spin, and then tested for a lower magnetic state in r²SCAN, but in the hybrids only at saddles with a narrow gap. \"HSE06, relaxed\" is no single point, but has each structure converged again in HSE06. At each charge DFT relaxed starting structures about the site, and for a full shell that stayed there a learned potential proposed more. The lowest form at the site was taken, which needn't be the lowest in the cell. Where hops were searched, it then settled, step by step, into any lower minimum that it reaches with its electrons kept, either over less than 0.2 eV or, if that minimum is no hop away, by a way no higher than its lowest hop. Values are for the settled form unless they say otherwise. Only forms with the H on metal were searched, and a hydroxyl beside trapped electrons may lie lower. Further electrons count as the defect's if a metal within 4.2 Å of the H has a good share of them, so their trap may be a new bond beside it. Some starts at −1 moved metals or an O by 1 to 3 Å to make room for one, and how fast such a form arises is unknown. The learned potential followed up only the first round of those starts, and only where that gave a new or lower form. A hop moves an O or H by over 1.5 Å to another site, or changes what an H is bonded to. It keeps any trapped electrons at every minimum and saddle on its way, and in r²SCAN has a barrier back of at least 0.15 eV. Its barrier is r²SCAN's highest saddle over the start, with no zero-point energy or correction for images. Where it has several, those within 0.1 eV of that one were tested too, and some lower ones, as where its prefactor is large. Its rate adds the waiting time over any of them that lengthens the wait by a quarter or more in some method. An untested one may still be the slowest. A rate is along that one way, and counts no time in any minimum but the start. A hop's end may fall further. A single hop may be undone, so these aren't the activation energies of diffusion. Climbing-image nudged elastic bands (NEBs) ran towards the likeliest neighbouring minima. A saddle was sought at each hump, and any that converged was relaxed down both sides, until saddles, or NEBs with no hump, joined the two ends, or a few rounds had run. The lowest hops found are given, with each sort of end in turn. Rates are from harmonic transition-state theory with quantum modes and no thermal expansion, times Skodje and Truhlar's tunnelling factor for a parabolic barrier. A prefactor is one saddle's rate divided by exp(−barrier/kT), so it includes the zero-point energy, which the barrier leaves out. Every method's rate has r²SCAN's prefactor, in which any other mode within 15 cm⁻¹ of zero counts as 15. The modes are the whole cell's, at the lower cutoff. Structures and charges are r²SCAN's. In, Ga and Zn count as bonded to O within 2.65, 2.35 and 2.5 Å, and to H within 2.45, 2.2 and 2.25. A bond to O is broken or made if it passes that by 0.15 Å on both sides. Coordinates are in Å from the O, the vacant site, the H or the middle of two H.", "film's_making": "The film is modelled by 6 cubic, periodic and stoichiometric cells of 156 atoms, with no surface and no hydrogen of their own. A learned potential cooled each from a melt, at 10 K/ps from 1,900 to 700 K, at no pressure. 2 more of this film's cells were dropped for beginning to crystallise. r²SCAN relaxed the cells to zero pressure, though a cube keeps a shear stress of about 1 GPa, and aged them: it put a vacancy (neutral, and +2) or a proton at each O, or a hydride beside each metal atom, relaxed, undid that and relaxed again, and kept any form that was over 0.04 eV lower with no O–O or metal–metal bond. A wider search can still find lower ones. A sputtered or ALD film isn't made so, and its structure may differ.", "known_errors": "At 34 sites r²SCAN's search was repeated with twice the effort and another seed. Of their 50 lowest barriers, 37 stayed within 0.05 eV. The rest moved by a median of 24%, and three several-fold, mostly as the defect began in another form. At the full cutoff and with opposite finite differences, 12 hops' r²SCAN prefactors moved by 0.08 of a decade (root mean square; 20%), but the harmonic approximation itself wasn't tested. Converged again in cells eight times as large, in r²SCAN at the lower cutoff, 61 barriers moved by 0.10 eV (root mean square; 12% of their mean), and most where the defect rearranges the film widely. Nine more had saddles whose filled level lay over r²SCAN's conduction edge or within 0.3 eV of it, and at least four of those ionised. Even with their electrons kept at the defect, the nine fell by 25% on average (17% in HSE06 at those structures), and two by over 75%. At the same structures, 31 r²SCAN barriers differed in VASP by 0.05 eV (root mean square; 6%). Against the RPA at the same structures, 36 barriers of defects with H were on average 12% lower in r²SCAN, and 7 to 8% in HSE06 and DD-PBE0, while HISS's scattered by 12%. For 24 of bare vacancies, the root mean square difference was 5% in HSE06 and DD-PBE0, 10% in r²SCAN and 14% in HISS.", "lab_check": "We found no measured barrier or rate that is known to be this defect's, so these values are unchecked. Models of films' anneals and transistors' drift that were built on like calculations have missed their tests against measurements.", "cell": {"atoms": "In12 Ga12 Zn48 O84", "side_Å": 12.52, "film's_density_g/cm³": 5.7}, "site": "cell 4, site 130 (InZn2), an O that was chosen at random, apart from its cell's others", "charges": [{"charge": "+1", "start": {"vacant_O_site_in_the_perfect_film": {"its_metals_(and_how_many_O_each_has)": "Zn at 1.90 Å (4 O), Zn at 1.91 Å (4 O), In at 2.07 Å (6 O)", "Bader_charge_e": -1.29, "electron's_potential_energy_over_the_mean_at_O_eV": 0.56}, "hydrogen_is": "H on metal", "hydrogen": [{"nearest_O_Å": 2.813, "its_metals": "Zn at 1.75 Å (3 O), In at 1.93 Å (5 O)", "Bader_charge_e": -0.45}]}, "search": "36 relaxations at neighbouring places, 29 NEBs and 28 saddles", "hops": [{"hop": "H moves among the metals", "saddles_on_the_way": 2, "H_moves_Å": [2.76], "film's_change": {"furthest_move": "Zn by 1.43 Å", "move_over_0.5_Å": "2 Zn and 1 O", "bonds_broken": "3 Zn–O", "bonds_made": "1 Zn–O"}, "saddle": {"its_unstable_mode_moves_most": "H", "hydrogen": [{"nearest_O_Å": 2.183, "its_metals": "Zn at 1.56 Å (2 O)", "Bader_charge_e": -0.4}], "atoms_within_3.5_Å_of_the_moving_H_xyz": "H 0.00 0.00 0.00; Zn 0.05 0.83 -1.32; O 0.76 -0.81 1.88; Zn 2.22 -0.51 0.52; In -1.53 -0.95 1.82; O -1.65 -2.15 0.15; O -1.31 -0.04 -2.48; Ga -2.16 -1.38 -1.49; Zn 0.50 1.02 2.78; O 1.04 2.38 -1.58; O 0.12 2.65 1.92; Zn -0.18 -3.45 0.05; O 3.35 0.68 -0.61", "imaginary_wavenumber_cm⁻¹": 350}, "end": {"hydrogen_is": "H on metal", "hydrogen": [{"nearest_O_Å": 2.478, "its_metals": "Zn at 1.58 Å (2 O), Zn at 1.73 Å (4 O)", "Bader_charge_e": -0.39}]}, "end_over_the_start_eV": {"r²SCAN": 0.46, "HSE06": 0.48, "DD-PBE0": 0.5, "HISS": 0.52, "HSE06, relaxed": 0.48}, "barrier_eV": {"r²SCAN": 0.76, "HSE06": 0.8, "DD-PBE0": 0.82, "HISS": 0.87, "HSE06, relaxed": 0.8}, "barrier's_range_across_methods": {"eV": 0.11, "percent_of_their_mean": 14}, "zero-point_change_eV": -0.02, "rates": {"100 °C": {"prefactor_THz": 16.0, "log10_of_the_rate_per_second": {"r²SCAN": 3.0, "HSE06": 2.4, "DD-PBE0": 2.2, "HISS": 1.5, "HSE06, relaxed": 2.4}, "range_in_decades": 1.5, "H's_rate_over_D's": 1.3}, "250 °C": {"prefactor_THz": 17.0, "log10_of_the_rate_per_second": {"r²SCAN": 5.9, "HSE06": 5.5, "DD-PBE0": 5.4, "HISS": 4.9, "HSE06, relaxed": 5.5}, "range_in_decades": 1.1, "H's_rate_over_D's": 1.3}, "400 °C": {"prefactor_THz": 17.0, "log10_of_the_rate_per_second": {"r²SCAN": 7.6, "HSE06": 7.3, "DD-PBE0": 7.1, "HISS": 6.8, "HSE06, relaxed": 7.2}, "range_in_decades": 0.8, "H's_rate_over_D's": 1.3}}}, {"hop": "from H on metal to a hydroxyl", "saddles_on_the_way": 1, "H_moves_Å": [2.56], "film's_change": {"furthest_move": "O by 0.85 Å", "move_over_0.5_Å": "1 O and 1 In", "bonds_broken": "2 In–O and 1 Zn–O"}, "saddle": {"its_unstable_mode_moves_most": "H", "hydrogen": [{"nearest_O_Å": 1.48, "its_metals": "Zn at 1.96 Å (3 O), In at 2.11 Å (4 O)", "Bader_charge_e": -0.03}], "atoms_within_3.5_Å_of_the_moving_H_xyz": "H 0.00 0.00 0.00; O 0.67 0.99 0.87; Zn -0.13 -0.24 -1.95; In -0.90 -1.85 0.49; Zn 1.22 -0.56 1.94; Zn -1.05 1.75 1.24; O 1.35 -2.25 0.84; O 1.52 0.79 -2.20; O -0.47 -1.07 2.86; O -1.52 1.26 -2.41; O -2.54 0.63 1.70; Zn 1.80 2.62 1.06; O -1.62 3.04 -0.07", "imaginary_wavenumber_cm⁻¹": 1227}, "end": {"hydrogen_is": "a hydroxyl", "hydrogen": [{"nearest_O_Å": 0.994, "next_O_Å": 1.82, "between_those_O_Å": 2.81, "nearest_O's_metals": "Zn at 1.98 Å (4 O), Zn at 2.01 Å (4 O), Zn at 2.07 Å (4 O)", "Bader_charge_e": 0.62}], "trapped_electrons": {"of_the_highest_filled_level": "In with 3 O has 25% (and gains 0.89 e), Zn with 3 O has 13% (and gains 0.27 e)", "closest_of_those_metals": "In–Zn at 2.72 Å, against 3.69 in the perfect film"}}, "end_over_the_start_eV": {"r²SCAN": -0.42, "HSE06": -0.52, "DD-PBE0": -0.49, "HISS": -0.35, "HSE06, relaxed": -0.52}, "barrier_eV": {"r²SCAN": 1.23, "HSE06": 1.31, "DD-PBE0": 1.38, "HISS": 1.71, "HSE06, relaxed": 1.29}, "barrier's_range_across_methods": {"eV": 0.47, "percent_of_their_mean": 34}, "zero-point_change_eV": -0.14, "rates": {"100 °C": {"prefactor_THz": 5000.0, "log10_of_the_rate_per_second": {"r²SCAN": -1.0, "HSE06": -2.0, "DD-PBE0": -2.9, "HISS": -7.4, "HSE06, relaxed": -1.7}, "range_in_decades": 6.4, "H's_rate_over_D's": 3.4}, "250 °C": {"prefactor_THz": 1400.0, "log10_of_the_rate_per_second": {"r²SCAN": 3.3, "HSE06": 2.5, "DD-PBE0": 1.9, "HISS": -1.3, "HSE06, relaxed": 2.7}, "range_in_decades": 4.6, "H's_rate_over_D's": 2.1}, "400 °C": {"prefactor_THz": 830.0, "log10_of_the_rate_per_second": {"r²SCAN": 5.7, "HSE06": 5.1, "DD-PBE0": 4.6, "HISS": 2.1, "HSE06, relaxed": 5.3}, "range_in_decades": 3.5, "H's_rate_over_D's": 1.7}}}, {"hop": "H moves among the metals", "saddles_on_the_way": 3, "H_moves_Å": [3.83], "film's_change": {"furthest_move": "Zn by 1.32 Å", "move_over_0.5_Å": "2 Zn and 1 O", "bonds_broken": "2 Zn–O", "bonds_made": "2 Zn–O"}, "saddle": {"its_unstable_mode_moves_most": "H", "hydrogen": [{"nearest_O_Å": 2.509, "its_metals": "Zn at 1.76 Å (3 O), Zn at 1.90 Å (4 O), Zn at 2.14 Å (4 O)", "Bader_charge_e": -0.47}], "atoms_within_3.5_Å_of_the_moving_H_xyz": "H 0.00 0.00 0.00; Zn -0.33 0.92 1.45; Zn -0.72 -1.60 0.74; Zn -1.64 1.03 -0.92; O 0.26 -2.35 -0.85; O -0.74 2.40 0.20; O -1.84 -0.25 1.75; O -2.30 -0.57 -1.86; O 2.04 1.85 -1.33; Ga 0.97 2.95 -0.36; O 0.45 -2.01 2.47; O 0.71 1.01 3.01; In -0.61 -1.78 -2.72; Zn 1.51 0.98 -2.92", "imaginary_wavenumber_cm⁻¹": 121}, "end": {"hydrogen_is": "H on metal", "hydrogen": [{"nearest_O_Å": 2.586, "its_metals": "Zn at 1.62 Å (3 O), In at 2.06 Å (5 O)", "Bader_charge_e": -0.44}]}, "end_over_the_start_eV": {"r²SCAN": 0.93, "HSE06": 0.94, "DD-PBE0": 0.93, "HISS": 0.85, "HSE06, relaxed": 0.94}, "barrier_eV": {"r²SCAN": 1.32, "HSE06": 1.34, "DD-PBE0": 1.33, "HISS": 1.33, "HSE06, relaxed": 1.35}, "barrier's_range_across_methods": {"eV": 0.02, "percent_of_their_mean": 2}, "zero-point_change_eV": 0.02, "rates": {"100 °C": {"prefactor_THz": 3.8, "log10_of_the_rate_per_second": {"r²SCAN": -5.3, "HSE06": -5.6, "DD-PBE0": -5.4, "HISS": -5.4, "HSE06, relaxed": -5.6}, "range_in_decades": 0.3, "H's_rate_over_D's": 1.1}, "250 °C": {"prefactor_THz": 4.4, "log10_of_the_rate_per_second": {"r²SCAN": -0.1, "HSE06": -0.3, "DD-PBE0": -0.2, "HISS": -0.2, "HSE06, relaxed": -0.3}, "range_in_decades": 0.2, "H's_rate_over_D's": 1.1}, "400 °C": {"prefactor_THz": 4.7, "log10_of_the_rate_per_second": {"r²SCAN": 2.8, "HSE06": 2.6, "DD-PBE0": 2.7, "HISS": 2.7, "HSE06, relaxed": 2.6}, "range_in_decades": 0.2, "H's_rate_over_D's": 1.1}}}]}], "note_on_the_runs": "A run of rough relaxations has up to four, with the time of all and the steps of the longest.", "run_times": ["rough r²SCAN relaxations of a search, in our DFT code, 9 runs (156 atoms): 267 to 817 s each on 8 vCPUs (AMD EPYC).", "rough r²SCAN bands, with their saddles and descents, in our DFT code, 29 runs (156 atoms): 132 to 1,529 s each on 8 vCPUs (AMD EPYC, Intel Xeon).", "r²SCAN saddle search and single point, in our DFT code, 3 runs (156 atoms): 222 to 303 s each on 8 vCPUs (AMD EPYC).", "single points in HSE06, DD-PBE0, HISS, with the search for lower states, in our DFT code, 6 runs (156 atoms): 37 to 60 s each on one H200.", "HSE06 saddle search and single point, in our DFT code, 3 runs (156 atoms): 22 to 32 s each on one H200.", "r²SCAN relaxation and single point, in our DFT code, 3 runs (156 atoms): 209 to 213 s each on 8 vCPUs (AMD EPYC).", "HSE06 relaxation and single point, in our DFT code, 3 runs (156 atoms): 20 to 33 s each on one H200.", "the whole cell's rough r²SCAN force constants, by finite differences, in our DFT code, 4 runs (156 atoms): 147 to 172 s each on one H200.", "the whole cell's rough r²SCAN force constants, by finite differences, in our DFT code (156 atoms): 178 s on one H100.", "single points in r²SCAN, HSE06, DD-PBE0, HISS, with the search for lower states, in our DFT code, 2 runs (156 atoms): 41 to 44 s each on one H100."]}